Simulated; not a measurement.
{"formula": "Ba5P5Br3", "space_group": "C2/m", "property": "orbital make-up of the electronic states", "method": {"name": "r²SCAN+rVV10, with Löwdin's projections of the states", "program": "our DFT code", "known_error": "In our tests on 61 crystals, our DFT code and VASP agreed within 0.05 eV on a centre and 1 point on a share nine times in ten, but another choice of orbitals often changes a share by 10 to 60% of itself, and typically moves a centre by 0.1 eV, or by 0.3 for an early metal's d and 0.7 for a metal's p."}, "notes": ["Our DFT code projects the states on free atoms' orbitals, made orthogonal by Löwdin's method, and our own script averages over energy, so counts and shares are approximate.", "A shell's centre is the mean energy of the middle 80% of its filled states, over all its element's atoms, and its marks are the means around their 10% and 90% points. Its count includes its share of the bonds, so a formally empty shell has one too.", "Energies are from the Fermi level, and states are counted down to −17 eV. A shell may have gaps between its marks, so its centre is a mean and needn't be a level. Weight in a distant band can pull a mark far out, and the centre too.", "Densities of states are of both spins, and are converged to about 5%, except beside narrow peaks and in dips. Those at the Fermi level are averaged over about 0.1 eV, so beside a steep edge they take in its tail.", "The rest of the states lies in shells that aren't named, such as most elements' outer s, or in no orbital, as between the atoms. Most metals' empty p shells aren't projected on, so their neighbours' counts and shares take in part of that weight.", "The empty d shell of Ba is projected on for the shares, and not for the counts.", "The d shell of Ba is wide enough to take in part of the neighbours' states, so its weight at the Fermi level can be too high.", "These states are calculated without spin–orbit coupling, which would split Ba 5p and Br 4p."], "structure": {"cell": {"a": 41.592, "b": 4.472, "c": 9.114, "beta": 90.14}, "sites": [["Ba", "4i", 0.0447, 0, 0.3434], ["Ba", "4i", 0.0573, 0, 0.8082], ["Ba", "4i", 0.2586, 0, 0.2363], ["Ba", "4i", 0.3439, 0, 0.9414], ["Ba", "4i", 0.3597, 0, 0.4229], ["P", "4i", 0.1293, 0, 0.8291], ["P", "4i", 0.1802, 0, 0.7825], ["P", "4i", 0.2095, 0, 0.9765], ["P", "4i", 0.4352, 0, 0.4356], ["P", "4i", 0.4863, 0, 0.3919], ["Br", "4i", 0.1269, 0, 0.3052], ["Br", "4i", 0.2892, 0, 0.6014], ["Br", "4i", 0.446, 0, 0.9255]], "relaxed_in": "r²SCAN+rVV10", "starting_structure": "a guess, made by putting other elements into another crystal's structure, and relaxing or resizing it with learned potentials"}, "values": {"filled_shells": {"Ba 5p": {"electrons_per_atom": 6.0, "centre_eV": -13.81, "lower_mark_eV": -14.3, "upper_mark_eV": -13.1}, "P 3p": {"electrons_per_atom": 4.2, "centre_eV": null, "lower_mark_eV": null, "upper_mark_eV": -1.0}, "Br 4p": {"electrons_per_atom": 5.8, "centre_eV": -4.39, "lower_mark_eV": -4.9, "upper_mark_eV": -3.8}}, "states_at_the_fermi_level_per_eV_per_atom": 0.13, "mean_states_per_eV_per_atom_in_ranges_from_the_fermi_level": {"−1.5 to 0 eV": 0.34, "−0.3 to 0 eV": 0.14, "0 to 0.3 eV": 0.13, "0 to 1.5 eV": 0.17}, "shares_at_the_fermi_level_percent": {"P 3p": 69, "Ba 5d": 26, "Br 4p": 1, "the rest": 5}, "states_at_the_fermi_level_per_eV_per_atom_of_its_element": {"Ba 5d": 0.088, "P 3p": 0.24, "Br 4p": 0.005}}, "ground_state": {"method": "r²SCAN+rVV10", "program": "our DFT code", "energy_above_hull_meV_per_atom": 5, "magnetic_order": "none"}, "notes_on_the_results": {"notes": ["Part of P 3p lies far down, among the s bands, which pull its lower mark down to −7.9 eV, and can pull its centre too, which comes out at −2.92 eV, so neither is given as a value.", "Within 1.5 eV of the Fermi level the density of states, per eV and atom and averaged over about 0.1 eV, is highest (0.96) at −1.40 eV. It stays above half of that from −1.68 to −1.07 eV, which reaches beyond those 1.5 eV. Within 1.5 eV of the Fermi level it is lowest (0.077) at −0.95 eV."]}, "run_times": {"this_property": ["Our DFT code, r²SCAN+rVV10 single point with density of states, 2 runs (26 atoms, 256 k-points, 1,800-point k-mesh for the density of states): 11 to 18 min each on 16 vCPUs (Intel Xeon).", "Of these, the runs added for the analysis of the shells (methods run: r²SCAN+rVV10) used 3.0 vCPU-hours.", "Of these, the runs added for the analysis of the Fermi level (methods run: r²SCAN+rVV10) used 4.9 vCPU-hours.", "A calculation may also rest on runs that weren't added for it."]}}